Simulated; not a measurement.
{"series": "Clusters of 2 atoms on α-cristobalite SiO₂(101) with 4.9 Si–H per nm²", "what_changes": "the metal", "about": "These values are gathered from the members' own records, and the series may have further members that aren't given here. A pair of members is compared in the methods that have both. The methods disagree on it if two put it in opposite orders, each by more than any stated margin, and it's otherwise too close to tell if one is within that margin. Signs are counted likewise. A percentage is null where the mean size is within the margin. Agreement between methods doesn't show that they're right.", "quantities": [{"quantity": "heaped less flat, for the whole cluster (positive if flat is lower), in eV", "methods_and_checks": ["Slab DFT in our DFT code, on the lowest flat and heaped clusters that a search with learned potentials and DFT found. Each semilocal method relaxed those, and any hybrid's or VASP's values are single points. A positive binding is a gain. One that breaks or much stretches a bond of the slab counts as reacted, and is used only where no other was found, or where most clusters react. A cluster is heaped if an atom sits on top of others, or stands over 1.2 Å above one and clearly further from the slab, so an upright one counts. Any other is called flat, and can be tilted, puckered or even three-dimensional. Either may be a saddle. This method missed our own marks against measurements. In r²SCAN+rVV10, dimers' binding on metals had a median error of 47% (0.09 eV; always guessing the measured median gives 34%), too strong in 6 of 14, with the right sign in 10 of 11 changes over 0.1 eV. Lone atoms' binding, nearly all on metals, had a median error of 26% (0.53 eV; always guessing the measured median gives 15%), too strong in 21 of 26, with the right sign in 48 of 62 changes over 0.1 eV. Whether the flat cluster of six is the lower gave the observed wetting in 50 of 59 pairs, and wrongly said 'wets' in 9 and 'does not wet' in 0, while guessing that metals alone are wetted gets 50. No nitride, silica or passivated face was among these. The search can miss a form's lowest cluster, and the slab, its mesh or a sheet's cell can be too small. A search of twice the effort from another seed, on 25 random pairs whose surface mostly stays intact, ended over 0.1 eV lower for 8 of 129 structures and as much higher for 1 (by at most 1.2 eV, or 11% of that one's binding against free atoms). It found 6 forms that the first hadn't, and missed 3. With a denser mesh (and a metal one layer thicker) or a wider sheet, the binding per atom of 12 clusters of four against free atoms moved by at most 0.09 eV (2%). Heaped less flat moved by at most 0.11 eV (10% of its mean size), but for one case whose new search missed the lowest heap, by 2.0 eV."], "members": [{"member": "Co", "note": "A reacted structure lies 0.4 eV lower in r²SCAN+rVV10. Its own record lists doubts.", "r²SCAN+rVV10": 0.13, "HSE06+D3(BJ)": 0.16}, {"member": "Cu", "r²SCAN+rVV10": 0.24, "PBEsol": 0.46, "rev-vdW-DF2": 0.0, "HSE06+D3(BJ)": -0.09}, {"member": "Mo", "note": "A reacted structure lies 1.8 eV lower in r²SCAN+rVV10. Its own record lists doubts.", "r²SCAN+rVV10": 0.07, "PBEsol": -0.09, "rev-vdW-DF2": 0.08, "HSE06+D3(BJ)": 0.09}, {"member": "W", "note": "A reacted structure lies 2.7 eV lower in r²SCAN+rVV10. Its own record lists doubts.", "r²SCAN+rVV10": 0.05, "HSE06+D3(BJ)": 0.02}], "agreement": {"margin": 0.05, "all methods": {"on_each_member's_sign": {"agree": 1, "disagree": 2, "too_close_to_tell": 1}, "on_each_pair's_order": {"agree": 2, "disagree": 3, "too_close_to_tell": 1}}, "HSE06+D3(BJ) against r²SCAN+rVV10": {"on_each_member's_sign": {"agree": 2, "disagree": 1, "too_close_to_tell": 1}, "on_each_pair's_order": {"agree": 2, "disagree": 3, "too_close_to_tell": 1}, "mean_difference": -0.0775, "mean_absolute_difference_as_percent_of_the_mean_size": 83.7, "mean_absolute_difference_in_changes_between_members_as_percent_of_their_mean_size": 179.4}, "PBEsol against r²SCAN+rVV10": {"on_each_member's_sign": {"agree": 1, "disagree": 1}, "on_each_pair's_order": {"agree": 1, "disagree": 0}, "mean_difference": 0.03, "mean_absolute_difference_as_percent_of_the_mean_size": 122.6, "mean_absolute_difference_in_changes_between_members_as_percent_of_their_mean_size": 223.5}, "rev-vdW-DF2 against r²SCAN+rVV10": {"on_each_member's_sign": {"agree": 1, "disagree": 0, "too_close_to_tell": 1}, "on_each_pair's_order": {"agree": 0, "disagree": 1}, "mean_difference": -0.115, "mean_absolute_difference_as_percent_of_the_mean_size": 80.6, "mean_absolute_difference_in_changes_between_members_as_percent_of_their_mean_size": 147.1}}}, {"quantity": "binding per atom, against lone adatoms, in eV", "methods_and_checks": ["Slab DFT in our DFT code, on the lowest flat and heaped clusters that a search with learned potentials and DFT found. Each semilocal method relaxed those, and any hybrid's or VASP's values are single points. A positive binding is a gain. One that breaks or much stretches a bond of the slab counts as reacted, and is used only where no other was found, or where most clusters react. A cluster is heaped if an atom sits on top of others, or stands over 1.2 Å above one and clearly further from the slab, so an upright one counts. Any other is called flat, and can be tilted, puckered or even three-dimensional. Either may be a saddle. This method missed our own marks against measurements. In r²SCAN+rVV10, dimers' binding on metals had a median error of 47% (0.09 eV; always guessing the measured median gives 34%), too strong in 6 of 14, with the right sign in 10 of 11 changes over 0.1 eV. Lone atoms' binding, nearly all on metals, had a median error of 26% (0.53 eV; always guessing the measured median gives 15%), too strong in 21 of 26, with the right sign in 48 of 62 changes over 0.1 eV. Whether the flat cluster of six is the lower gave the observed wetting in 50 of 59 pairs, and wrongly said 'wets' in 9 and 'does not wet' in 0, while guessing that metals alone are wetted gets 50. No nitride, silica or passivated face was among these. The search can miss a form's lowest cluster, and the slab, its mesh or a sheet's cell can be too small. A search of twice the effort from another seed, on 25 random pairs whose surface mostly stays intact, ended over 0.1 eV lower for 8 of 129 structures and as much higher for 1 (by at most 1.2 eV, or 11% of that one's binding against free atoms). It found 6 forms that the first hadn't, and missed 3. With a denser mesh (and a metal one layer thicker) or a wider sheet, the binding per atom of 12 clusters of four against free atoms moved by at most 0.09 eV (2%). Heaped less flat moved by at most 0.11 eV (10% of its mean size), but for one case whose new search missed the lowest heap, by 2.0 eV."], "members": [{"member": "Co", "note": "A reacted structure lies 0.4 eV lower in r²SCAN+rVV10. Its own record lists doubts.", "r²SCAN+rVV10": 1.16, "PBEsol": 1.73, "rev-vdW-DF2": 1.55, "HSE06+D3(BJ)": 0.93}, {"member": "Cu", "r²SCAN+rVV10": 1.32, "PBEsol": 1.56, "rev-vdW-DF2": 1.23, "HSE06+D3(BJ)": 1.14}, {"member": "Ir", "note": "The surface reacts, and a lower structure may well have been missed.", "r²SCAN+rVV10": 1.13, "PBEsol": 1.34, "rev-vdW-DF2": 1.29, "HSE06+D3(BJ)": 1.05}, {"member": "Mo", "note": "A reacted structure lies 1.8 eV lower in r²SCAN+rVV10. Its own record lists doubts.", "r²SCAN+rVV10": 1.27, "PBEsol": 2.36, "rev-vdW-DF2": 2.18, "HSE06+D3(BJ)": 1.13}, {"member": "W", "note": "A reacted structure lies 2.7 eV lower in r²SCAN+rVV10. Its own record lists doubts.", "r²SCAN+rVV10": 1.9, "HSE06+D3(BJ)": 1.7}], "agreement": {"margin": 0.04, "all methods": {"on_each_member's_sign": {"agree": 5, "disagree": 0}, "on_each_pair's_order": {"agree": 6, "disagree": 4}}, "HSE06+D3(BJ) against r²SCAN+rVV10": {"on_each_member's_sign": {"agree": 5, "disagree": 0}, "on_each_pair's_order": {"agree": 8, "disagree": 0, "too_close_to_tell": 2}, "mean_difference": -0.166, "mean_absolute_difference_as_percent_of_the_mean_size": 12.2, "mean_absolute_difference_in_changes_between_members_as_percent_of_their_mean_size": 21.2}, "PBEsol against r²SCAN+rVV10": {"on_each_member's_sign": {"agree": 4, "disagree": 0}, "on_each_pair's_order": {"agree": 3, "disagree": 2, "too_close_to_tell": 1}, "mean_difference": 0.528, "mean_absolute_difference_as_percent_of_the_mean_size": 43.2, "mean_absolute_difference_in_changes_between_members_as_percent_of_their_mean_size": 436.8}, "rev-vdW-DF2 against r²SCAN+rVV10": {"on_each_member's_sign": {"agree": 4, "disagree": 0}, "on_each_pair's_order": {"agree": 2, "disagree": 3, "too_close_to_tell": 1}, "mean_difference": 0.343, "mean_absolute_difference_as_percent_of_the_mean_size": 31.8, "mean_absolute_difference_in_changes_between_members_as_percent_of_their_mean_size": 475.0}}}, {"quantity": "energy per atom over the bulk metal, in eV", "methods_and_checks": ["Slab DFT in our DFT code, on the lowest flat and heaped clusters that a search with learned potentials and DFT found. Each semilocal method relaxed those, and any hybrid's or VASP's values are single points. A positive binding is a gain. One that breaks or much stretches a bond of the slab counts as reacted, and is used only where no other was found, or where most clusters react. A cluster is heaped if an atom sits on top of others, or stands over 1.2 Å above one and clearly further from the slab, so an upright one counts. Any other is called flat, and can be tilted, puckered or even three-dimensional. Either may be a saddle. This method missed our own marks against measurements. In r²SCAN+rVV10, dimers' binding on metals had a median error of 47% (0.09 eV; always guessing the measured median gives 34%), too strong in 6 of 14, with the right sign in 10 of 11 changes over 0.1 eV. Lone atoms' binding, nearly all on metals, had a median error of 26% (0.53 eV; always guessing the measured median gives 15%), too strong in 21 of 26, with the right sign in 48 of 62 changes over 0.1 eV. Whether the flat cluster of six is the lower gave the observed wetting in 50 of 59 pairs, and wrongly said 'wets' in 9 and 'does not wet' in 0, while guessing that metals alone are wetted gets 50. No nitride, silica or passivated face was among these. The search can miss a form's lowest cluster, and the slab, its mesh or a sheet's cell can be too small. A search of twice the effort from another seed, on 25 random pairs whose surface mostly stays intact, ended over 0.1 eV lower for 8 of 129 structures and as much higher for 1 (by at most 1.2 eV, or 11% of that one's binding against free atoms). It found 6 forms that the first hadn't, and missed 3. With a denser mesh (and a metal one layer thicker) or a wider sheet, the binding per atom of 12 clusters of four against free atoms moved by at most 0.09 eV (2%). Heaped less flat moved by at most 0.11 eV (10% of its mean size), but for one case whose new search missed the lowest heap, by 2.0 eV."], "members": [{"member": "Co", "note": "A reacted structure lies 0.4 eV lower in r²SCAN+rVV10. Its own record lists doubts.", "r²SCAN+rVV10": 3.3, "PBEsol": 3.67, "rev-vdW-DF2": 3.42}, {"member": "Cu", "r²SCAN+rVV10": 2.46, "PBEsol": 2.3, "rev-vdW-DF2": 2.2}, {"member": "Ir", "note": "The surface reacts, and a lower structure may well have been missed.", "r²SCAN+rVV10": 2.9, "PBEsol": 2.9, "rev-vdW-DF2": 2.85}, {"member": "Mo", "note": "A reacted structure lies 1.8 eV lower in r²SCAN+rVV10. Its own record lists doubts.", "r²SCAN+rVV10": 4.48, "PBEsol": 4.63, "rev-vdW-DF2": 4.36}, {"member": "Rh", "note": "The surface reacts, and a lower structure may well have been missed.", "r²SCAN+rVV10": 2.36, "PBEsol": 2.28, "rev-vdW-DF2": 2.37}, {"member": "Ru", "note": "The surface reacts, and a lower structure may well have been missed.", "r²SCAN+rVV10": 3.29, "PBEsol": 3.37, "rev-vdW-DF2": 3.36}, {"member": "W", "note": "A reacted structure lies 2.7 eV lower in r²SCAN+rVV10. Its own record lists doubts.", "r²SCAN+rVV10": 6.04}], "agreement": {"margin": 0.04, "all methods": {"on_each_member's_sign": {"agree": 6, "disagree": 0}, "on_each_pair's_order": {"agree": 13, "disagree": 1, "too_close_to_tell": 1}}, "PBEsol against r²SCAN+rVV10": {"on_each_member's_sign": {"agree": 6, "disagree": 0}, "on_each_pair's_order": {"agree": 13, "disagree": 0, "too_close_to_tell": 2}, "mean_difference": 0.06, "mean_absolute_difference_as_percent_of_the_mean_size": 4.5, "mean_absolute_difference_in_changes_between_members_as_percent_of_their_mean_size": 25.3}, "rev-vdW-DF2 against r²SCAN+rVV10": {"on_each_member's_sign": {"agree": 6, "disagree": 0}, "on_each_pair's_order": {"agree": 13, "disagree": 1, "too_close_to_tell": 1}, "mean_difference": -0.0383, "mean_absolute_difference_as_percent_of_the_mean_size": 3.4, "mean_absolute_difference_in_changes_between_members_as_percent_of_their_mean_size": 18.7}}}]}